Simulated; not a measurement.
{"property": "binding of a point defect to a dislocation", "host": "Ru", "host_structure": "hcp", "dislocation": "prismatic ⟨a⟩ edge dislocation", "burgers_vector": "1/3⟨11-20⟩, 2.69 Å long", "line": "[0001]", "glide_plane": "{1-100}", "defect": "Ta in place of Ru", "series": ["Substitutes for Ru, and its vacancy, at the prismatic ⟨a⟩ edge dislocation in Ru, by defect", "Ta in place of Ru at the dislocations of Ru, by dislocation", "Substitutional Ta at the prismatic ⟨a⟩ edge dislocation in hcp elements, by host"], "definition": "The defect's energy in the perfect crystal less that at its best place found at the core, each over the same cell without it, so that a positive value means attraction. The defect is defined by the atoms added and removed, and may take any shape.", "cell": "A periodic cell of 648 atoms, 8.5 Å long along the line, has two straight dislocations of opposite sign. Each lies 21 Å from the nearest other, and the cell was strained to cancel its mean normal stresses across the line, which leaves shear stresses of up to 0.3 GPa. Like dislocations repeat every 37 Å on a glide plane, which makes a split or spread core narrower than a lone one. One dislocation takes the defect.", "method": "Plane-wave PAW DFT in our DFT code, at 0 K, with no vibrations or spin–orbit coupling. Every run has a cutoff of 330 eV (the middle of its fade, and below the program's default for many elements), with our DFT code's larger frozen core for Ru, and Gaussian smearing of 0.25 eV. PBEsol relaxed the structures, at its own lattice. The values in r²SCAN and RPBE are single points on those, scaled to each one's own volume. Each supercell's energy follows our DFT code's search for lower electronic states, magnetic ones included. The reference is a perfect supercell of 256 atoms with the same length along the line. Forces are under 0.02 eV/Å, with the atoms over 11 Å across the line from the defect held, on a 1×1×2 k-mesh that is shifted by a quarter step. Half-shifted meshes of 2×2×7 and 3×3×7 in the two cells, run from the same moments with no new search, change PBEsol's binding by -0.09 eV, which is added to each method's value. They also decide between places within 0.08 eV.", "search": "At the core the learned potential PET-MAD made 47 relaxations, from unlike sites and from random leaps. DFT relaxed 5 structures: the lowest of those and some sites picked for their strain or bonding. The perfect crystal was searched likewise, with 1 in DFT.", "known_errors": "This kind of calculation narrowly missed its check against measurements. r²SCAN gave 9 of 13 bindings within a factor of 1.5 (median error 18%), while H in Al, N in Fe, O in Ta and Ag in Al were 36 to 70% too weak. Differences between like cases had 13 of 16 signs right, but a median error of 53%, where 50% was allowed. That covers only the hosts Al, Fe, Ni, Cu, Ag, Ta and W. In a test with embedded-atom potentials, this cell bound a vacancy 27% more strongly in Mg and 57% more strongly in Zr than a cell over twice as wide. In 5 DFT repeats, a line at least half as long again changed the binding by 0.015 eV (3%) on average. In 11 random cases, a search twice as wide and from another seed changed none by over 0.03 eV (3%). On nine bindings in Al, Cu, Mo and W, eight of them in smaller cells, r²SCAN in VASP differed by 0.012 eV (2%) on average, and by at most 0.035 eV (9%). On 27 in Al, Nb and Ta it differed by 0.029 eV (4%) on average, and most for Fe, whose moments differed too: by 0.12 eV (14%) in Ta, and by 0.23 eV in Nb, where our DFT code found no binding. In 58 tests of r²SCAN, PBEsol and RPBE on small cells, these settings gave forces within 0.5% of those at 600 eV with the default cores.", "binding_energy_eV": {"PBEsol": 1.17, "r²SCAN": 1.12, "RPBE": 1.02}, "agreement": "All find attraction. They span 0.15 eV, or 14% of their mean size.", "by_place": {"about": "PBEsol's binding at each unlike place that it relaxed, on the relaxations' mesh, plus the finer meshes' change of the best place's binding. So the other rows can be 0.1 eV off.", "columns": ["x from the core's middle (Å)", "y", "the clean site's volume (% over the crystal's)", "nearest atoms", "binding (eV)"], "rows": [[-1.0, 1.3, 21.2, "12 Ru at 2.66–3.24 Å", 1.17], [2.1, 1.3, 13.3, "13 Ru at 2.62–3.24 Å", 0.92], [0.6, 2.0, 11.1, "10 Ru at 2.49–3.02 Å", 0.79], [16.1, 0.2, 0.0, "12 Ru at 2.67–2.73 Å", 0.0, "between the dislocations"], [0.5, -3.6, -5.0, "12 Ru at 2.60–2.69 Å", -0.42]]}, "structures_in_PBEsol": {"about": "Of the main states. Atoms are given in Å from the guest, with z along the line, and at the core y normal to {1-100}. The crystal's nearest neighbours are 2.66 Å apart. A Löwdin charge depends on its basis, and suits only a comparison of the two places.", "clean_core": {"atoms_unlike_the_crystal's_by_common_neighbour_analysis_in_4.25_ang_of_line": {"bcc": 1, "other": 9}}, "at_the_core": {"ang_from_the_core's_middle": 1.7, "side": "away from the extra half-plane (stretched)", "clean_site's_Voronoi_volume_percent_over_the_crystal's": 21.2, "nearest_atoms": "12 Ru at 2.66–3.24 Å", "ang_off_its_site": 0.2, "host_atoms_that_moved_over_0.3_bonds": 0, "Lowdin_charge_e": 0.22, "moment_added_to_the_cell_muB": 0.0, "atoms": ["Ta 0.00 0.00 0.00", "Ru 0.13 -2.65 0.00", "Ru -1.61 2.12 0.00", "Ru 1.75 2.05 0.00", "Ru -1.74 0.62 2.13", "Ru -1.74 0.62 -2.14", "Ru 1.85 0.58 2.14", "Ru 1.85 0.58 -2.15", "Ru -1.06 -1.78 2.16", "Ru -1.06 -1.78 -2.16", "Ru 1.36 -1.74 2.13", "Ru 1.36 -1.74 -2.13", "Ru -3.24 -0.12 0.00", "Ru 0.08 2.65 2.09", "Ru 0.08 2.65 -2.10", "Ru 3.44 -0.17 0.00", "Ru -2.37 -2.57 0.00", "Ru 2.64 -2.61 0.00"]}, "in_the_perfect_crystal": {"nearest_atoms": "12 Ru at 2.66–2.73 Å", "ang_off_its_site": 0.0, "host_atoms_that_moved_over_0.3_bonds": 0, "Lowdin_charge_e": 0.14, "moment_added_to_the_cell_muB": 0.0, "atoms": ["Ta 0.00 0.00 0.00", "Ru -1.36 -0.78 -2.15", "Ru -1.36 -0.78 2.15", "Ru 0.01 1.58 2.15", "Ru 0.01 1.58 -2.15", "Ru 1.37 -0.78 2.15", "Ru 1.37 -0.78 -2.15", "Ru -1.37 2.35 0.00", "Ru 1.36 -2.36 0.00", "Ru -2.72 0.01 0.00", "Ru -1.35 -2.36 0.00", "Ru 2.73 0.01 0.00", "Ru 1.37 2.36 0.00", "Ru -2.68 1.56 -2.12", "Ru 0.01 -3.10 -2.12", "Ru 0.01 -3.10 2.12", "Ru -2.68 1.56 2.12", "Ru 2.70 1.56 -2.12", "Ru 2.70 1.56 2.12"]}}, "run_times": ["PBEsol relaxation of the host alone in the dipole's cell, with a search for lower electronic states, in our DFT code (648 atoms): 195 s on one H200.", "a search of a defect's sites and shapes, with the learned potential PET-MAD, 2 runs (256 to 648 atoms): 122 to 156 s each on 16 vCPUs (AMD EPYC, Intel Xeon).", "PBEsol relaxation of the defect in the dipole's cell, with a search for lower electronic states, in our DFT code, 5 runs (648 atoms): 141 to 156 s each on one H200.", "PBEsol single point of the host alone in the dipole's cell, on a finer mesh, in our DFT code (648 atoms): 81 s on one H200.", "PBEsol single point of the defect in the dipole's cell, on a finer mesh, in our DFT code (648 atoms): 81 s on one H200.", "r²SCAN single point of the defect in the dipole's cell, with a search for lower electronic states, in our DFT code (648 atoms): 262 s on one H200.", "r²SCAN single point of the host alone in the dipole's cell, with a search for lower electronic states, in our DFT code (648 atoms): 259 s on one H200.", "RPBE single point of the defect in the dipole's cell, with a search for lower electronic states, in our DFT code (648 atoms): 142 s on one H200.", "RPBE single point of the host alone in the dipole's cell, with a search for lower electronic states, in our DFT code (648 atoms): 136 s on one H200.", "PBEsol relaxation of the host alone in the perfect supercell, with a search for lower electronic states, in our DFT code (256 atoms): 602 s on 16 vCPUs (AMD EPYC).", "PBEsol relaxation of the defect in the perfect supercell, with a search for lower electronic states, in our DFT code (256 atoms): 650 s on 16 vCPUs (AMD EPYC).", "PBEsol single point of the host alone in the perfect supercell, on a finer mesh, in our DFT code (256 atoms): 25 s on one H200.", "PBEsol single point of the defect in the perfect supercell, on a finer mesh, in our DFT code (256 atoms): 25 s on one H200.", "r²SCAN single point of the defect in the perfect supercell, with a search for lower electronic states, in our DFT code (256 atoms): 1,046 s on 16 vCPUs (AMD EPYC).", "r²SCAN single point of the host alone in the perfect supercell, with a search for lower electronic states, in our DFT code (256 atoms): 907 s on 16 vCPUs (AMD EPYC).", "RPBE single point of the defect in the perfect supercell, with a search for lower electronic states, in our DFT code (256 atoms): 731 s on 16 vCPUs (AMD EPYC).", "RPBE single point of the host alone in the perfect supercell, with a search for lower electronic states, in our DFT code (256 atoms): 582 s on 16 vCPUs (AMD EPYC)."]}